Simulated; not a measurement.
{"formula": "Ta8W2Ru", "space_group": "C2/m", "property": "plasma frequency and Fermi velocity", "method": {"name": "r²SCAN", "program": "The DFT code and BoltzTraP2 26.3.1", "known_error": "In our tests on 28 metals, its plasma frequencies missed the measured ones by 13% in the median and were mostly too high, most of all in the magnets Fe and FeSn, at 1.7 and 2.6 times the measured."}, "notes": ["BoltzTraP2 interpolated the bands from 6298 irreducible k-points. The sums over the Fermi surface are at 300 K, without spin–orbit coupling. The plasma frequency is Drude's, unscreened. All electrons are taken to have one mean free path λ, which isn't calculated. Correlations that make electrons heavier are left out."], "values": {"plasma_frequency_eV": 5.02, "rms_fermi_velocity_1e5_m_per_s": 4.72, "resistivity_times_mean_free_path_1e-16_ohm_m2": 10.1, "lowest_plasma_frequency_eV": 4.69, "highest_plasma_frequency_eV": 5.47, "resistivity_times_mean_free_path_along_best_axis_1e-16_ohm_m2": 8.55, "resistivity_times_mean_free_path_along_worst_axis_1e-16_ohm_m2": 11.5}, "structure": {"cell": {"a": 13.386, "b": 4.599, "c": 7.082, "beta": 120.36}, "sites": [["Ta", "4i", 0.0942, 0, 0.4512], ["Ta", "4i", 0.1804, 0, 0.9172], ["Ta", "4i", 0.3641, 0, 0.8147], ["Ta", "4i", 0.4503, 0, 0.2747], ["W", "4i", 0.2747, 0, 0.3649], ["Ru", "2a", 0, 0, 0]], "relaxed_in": "r²SCAN", "starting_structure": "a guess, made by putting other elements into another crystal's structure, and relaxing or resizing it with learned potentials"}, "ground_state": {"method": "r²SCAN", "program": "dft", "energy_above_hull_meV_per_atom": 2, "magnetic_order": "none"}, "notes_on_the_results": {"notes": ["The plasma frequency is 5.47 eV along b, 4.88 at 25° from [101] and 4.69 at 14° from [10−1], with a root mean square of 5.02. On their own k-mesh, these sums have 0.74 states per eV and atom at the Fermi level.", "The resistivity times λ is 8.55 × 10⁻¹⁶ Ω m² along b, 10.9 at 9° from the normal to the bc plane and 11.5 at 9° from c, with a harmonic mean of 10.1."]}, "run_times": {"this_property": ["r²SCAN single point with band energies, 14 runs (11 atoms, 240 k-points): from 12 s (bands at 112 k-points) to 40 s (bands at 1,259 k-points) on 16 vCPUs (AMD EPYC), summing to 6.3 min.", "BoltzTraP2, band interpolation and Boltzmann transport, 4 runs (11 atoms, 7 bands): from 5 s (112 irreducible k-points) to 26 s (2,240 irreducible k-points) on 4 vCPUs (AMD EPYC), summing to 48 s.", "BoltzTraP2, band interpolation and Boltzmann transport (11 atoms, 7 bands, 6,298 irreducible k-points): 1.7 min on 32 vCPUs (AMD EPYC).", "Together these used 2.6 vCPU-hours."]}}